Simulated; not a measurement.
{"material": "P6₃/mmc InSe(0001) on R-3m Ba₃P₂O₈(0001)", "family": "junctions of semiconductors and insulators", "design": {"substrate": "Ba3P2O8", "film": "InSe", "fit": 1}, "method": "One abrupt interface between two stoichiometric slabs in vacuum, at 0 K, with the film strained to the substrate. Indices are on the axes of each space group's standard setting. Each crystal was relaxed beforehand in r²SCAN+rVV10 in VASP. The learned potential PET-MAD ranked its faces and endings, and with D3 chose the arrangement, and but for magnetic metals and some other magnets set the film's thinning and inner displacements and each slab's far face, which DFT holds as they are. r²SCAN+rVV10 in our DFT code (PAW, 480 eV, dipole correction) relaxed up to 6 Å on each side of the interface, and the same atoms of each slab alone, for up to three pairs of endings. The values are those of the pair with the highest work of separation less the cost of its two cuts, which is the potential's less what the bare slabs gain in DFT. Band edges are those of the unstrained bulk crystals in HSE06, plus any spin–orbit shift from r²SCAN in VASP, lined up by the atoms' potentials in each slab's middle, and followed to the interface along any field there.", "check_against_measurements": {"summary": "The valence offsets were compared with published measurements on 103 pairs, whatever face was measured, and the conduction offsets on 40, many of them derived from measured gaps. They were 0.91 and 0.93 eV off (root mean square). Half of the valence offsets were within 0.38 eV, but 19 missed by over 1 eV, and the worst by 3.9 eV. Sorted afterwards, those with a face that is said to be made neutral by a partly filled plane, or with a warning of a field, did no better than predicting no change, and those with a gap of over 6 eV were about 1.2 eV off. The work and the dipole are unchecked. About a fifth of the library was added after this comparison: most of its magnets, ordered alloys and semimetals, every crystal of over 24 atoms, and those with Pr, Nd or a noble gas.", "properties": {"valence offset": {"bar": "missed, with a mean error in a change of 0.92 eV, against a bar of 0.35 and 1.76 for predicting no change", "least_change_taken_as_resolved": "0.95 eV"}, "conduction offset": {"bar": "missed, with a mean error in a change of 0.70 eV, against a bar of 0.35 and 1.42 for predicting no change", "least_change_taken_as_resolved": "0.95 eV"}}}, "known_limit": "Our DFT code often warns that a k-mesh, which is shifted off Γ, lacks the crystal's symmetry. For 107 bulk crystals with that warning, the HSE06 gaps were within 0.1 eV of VASP's. Its effect on the slabs is untested.", "warnings": ["Nothing tests how far the two crystals would react in time, or whether this interface could be grown. Other faces, endings or oxygen contents can give very different values."], "substrate": {"formula": "Ba3P2O8", "space_group": "R-3m", "lattice_lengths_A": [5.575, 5.575, 20.902], "face": "(0001)", "cells_in_the_ending": 1, "outer_planes_before_relaxing": "Ba, O₃ at 0.5 Å, P at 1.1 Å, BaO₂ at 2.6 Å", "on_the_relaxed_bare_face": "each element's outermost atom lies at a depth of 0.0 Å for Ba, 0.4 Å for O and 0.9 Å for P", "hse06_gap_eV": 7.06, "r2scan_rvv10_gap_without_spin_orbit_coupling_eV": 5.98, "spin_orbit_coupling_included": true, "bare_ionisation_energy_eV": 5.31, "bare_electron_affinity_eV": -1.75}, "film": {"formula": "InSe", "space_group": "P6_3/mmc", "lattice_lengths_A": [4.026, 4.026, 16.911], "face": "(0001)", "cells_in_the_ending": 1, "outer_planes_before_relaxing": "Se, In at 1.3 Å", "on_the_relaxed_bare_face": "each element's outermost atom lies at a depth of 0.0 Å for Se and 1.2 Å for In", "note": "The lattice lengths are the unstrained crystal's, and the bare levels the strained film's.", "hse06_gap_eV": 1.12, "r2scan_rvv10_gap_without_spin_orbit_coupling_eV": 0.81, "spin_orbit_coupling_included": true, "bare_ionisation_energy_eV": 5.75, "bare_electron_affinity_eV": 4.62}, "fit": "7 cells of InSe(0001) on 4 of Ba₃P₂O₈(0001), with [41-50] along [1-210], in 107.7 Å² and 240 atoms; the film is strained by +4.7% and +4.7% in the plane and −3.3% along its normal", "values": {"valence_offset_eV": -0.02, "conduction_offset_eV": -5.96, "work_of_separation_J_per_m2": 0.22, "shortest_distance_across_A": 3.39, "interface_dipole_eV": 0.41, "alignment": "between types I and II, as the two valence edges are nearly level"}, "standard_errors": {}, "definitions": {"valence_offset_eV": "The film's valence edge less the substrate's.", "conduction_offset_eV": "The film's conduction edge less the substrate's.", "work_of_separation_J_per_m2": "The energy to part the interface into two relaxed slabs, with the film still strained.", "shortest_distance_across_A": "The shortest distance between an atom of the substrate and one of the film.", "interface_dipole_eV": "How far joining raises the film's levels against the substrate's, from where a common vacuum level puts them."}, "search": ["the learned potential PET-MAD, with D3's dispersion, relaxed 32 placings, and has a work of separation of 0.30 J/m² for this one", "Ba₃P₂O₈ ends, before relaxing and in one cell of its face, in Ba, O₃ at 0.5 Å, P at 1.1 Å, BaO₂ at 2.6 Å", "InSe ends, before relaxing and in one cell of its face, in Se, In at 1.3 Å"], "other_endings": [], "bonding": "shortest distance across 3.39 Å (Se–Ba, the film's atom first); contacts within 1.17 times their covalent radii and 0.7 Å of both atoms' shortest: Se–Ba 6.5 per nm² at 3.39–3.79 Å", "structure": {"cell_A": [[11.15, 0.0, 0.0], [-5.575, 9.656, 0.0], [0.0, 0.0, 57.6]], "symbols": "Ba O O O P O Ba O P O O O Ba Ba O O O P O Ba O P O O O Ba Ba O O O P O Ba O P O O O Ba Ba O O O P O Ba O P O O O Ba Ba O O O P O Ba O P O O O Ba Ba O O O P O Ba O P O O O Ba Ba O O O P O Ba O P O O O Ba Ba O O O P O Ba O P O O O Ba Ba O O O P O Ba O P O O O Ba Ba O O O P O Ba O P O O O Ba Ba O O O P O Ba O P O O O Ba Ba O O O P O Ba O P O O O Ba Se In In Se Se In In Se Se In In Se Se In In Se Se In In Se Se In In Se Se In In Se Se In In Se Se In In Se Se In In Se Se In In Se Se In In Se Se In In Se Se In In Se Se In In Se Se In In Se Se In In Se Se In In Se Se In In Se Se In In Se Se In In Se", "substrate_atoms": 156, "positions_from_the_learned_potential_A": [[2.79, 4.83, 7.01], [4.04, 2.33, 7.45], [1.53, 2.34, 7.45], [2.78, 0.16, 7.44], [2.79, 1.61, 7.98], [2.78, 1.6, 9.52], [0.0, 3.22, 9.48], [2.79, 4.83, 9.54], [-2.79, 4.83, 11.08], [1.53, 4.1, 11.6], [-1.53, 4.1, 11.6], [0.0, 1.45, 11.6], [2.79, 1.61, 12.14], [-0.0, 3.22, 13.86], [1.26, 0.73, 14.4], [4.32, 0.73, 14.4], [2.79, 3.37, 14.4], [-2.79, 4.83, 14.93], [0.0, 0.0, 16.47], [2.79, 1.61, 16.49], [-0.0, 3.22, 16.5], [-0.0, 3.22, 18.04], [-1.26, 2.49, 18.57], [1.26, 2.49, 18.57], [0.0, 4.67, 18.57], [0.0, 0.0, 19.11], [2.79, 1.61, 20.83], [1.26, 3.95, 21.34], [-1.26, 3.95, 21.34], [-0.0, 1.76, 21.34], [-0.0, 3.22, 21.87], [-0.01, 3.22, 23.41], [-5.56, 9.65, 23.49], [2.78, 1.61, 23.42], [2.79, 1.61, 24.97], [1.54, 0.88, 25.5], [4.05, 0.89, 25.5], [2.78, 3.06, 25.5], [-0.0, 3.22, 25.98], [0.0, 9.65, 7.01], [1.26, 7.16, 7.45], [-1.25, 7.17, 7.45], [-0.01, 4.99, 7.44], [-0.0, 6.44, 7.98], [-0.0, 6.43, 9.52], [-2.79, 8.05, 9.48], [0.0, 9.65, 9.54], [0.0, 0.0, 11.08], [-1.26, 8.93, 11.6], [-4.32, 8.93, 11.6], [-2.79, 6.28, 11.6], [0.0, 6.44, 12.14], [-2.79, 8.05, 13.86], [-1.53, 5.56, 14.4], [1.53, 5.56, 14.4], [-0.0, 8.2, 14.4], [-5.58, 9.66, 14.93], [-2.79, 4.83, 16.47], [-0.0, 6.44, 16.49], [-2.79, 8.05, 16.5], [-2.79, 8.05, 18.04], [-4.05, 7.32, 18.57], [-1.53, 7.32, 18.57], [-2.79, 9.5, 18.57], [-2.79, 4.83, 19.11], [-0.0, 6.44, 20.83], [-1.52, 8.78, 21.34], [-4.04, 8.78, 21.34], [-2.79, 6.59, 21.34], [-2.78, 8.05, 21.87], [-2.79, 8.05, 23.4], [-2.79, 4.83, 23.48], [0.01, 6.43, 23.41], [0.0, 6.44, 24.96], [-1.26, 5.72, 25.48], [1.25, 5.71, 25.49], [0.01, 7.89, 25.48], [-2.77, 8.05, 25.98], [-2.79, 4.83, 7.01], [9.62, 2.33, 7.45], [7.11, 2.34, 7.45], [8.35, 0.16, 7.44], [8.36, 1.61, 7.98], [8.36, 1.6, 9.52], [5.58, 3.22, 9.48], [8.36, 4.83, 9.54], [2.79, 4.83, 11.08], [7.1, 4.1, 11.6], [4.05, 4.1, 11.6], [5.58, 1.45, 11.6], [8.36, 1.61, 12.14], [5.58, 3.22, 13.86], [6.83, 0.73, 14.4], [9.89, 0.73, 14.4], [8.36, 3.37, 14.4], [2.79, 4.83, 14.93], [5.58, 0.0, 16.47], [8.36, 1.61, 16.49], [5.58, 3.22, 16.5], [5.58, 3.22, 18.04], [4.32, 2.49, 18.57], [6.83, 2.49, 18.57], [5.58, 4.67, 18.57], [5.58, 0.0, 19.11], [8.36, 1.61, 20.83], [6.84, 3.95, 21.32], [4.31, 3.95, 21.32], [5.57, 1.76, 21.32], [5.57, 3.22, 21.85], [5.57, 3.22, 23.38], [5.59, 0.0, 23.48], [8.34, 1.61, 23.42], [8.37, 1.61, 24.97], [7.12, 0.88, 25.51], [9.63, 0.89, 25.48], [8.37, 3.06, 25.5], [5.58, 3.22, 25.92], [-5.57, 9.65, 7.01], [6.83, 7.16, 7.45], [4.32, 7.17, 7.45], [5.57, 4.99, 7.44], [5.57, 6.44, 7.98], [5.57, 6.43, 9.52], [2.79, 8.05, 9.48], [5.58, 9.65, 9.54], [5.58, 0.0, 11.08], [4.32, 8.93, 11.6], [1.26, 8.93, 11.6], [2.79, 6.28, 11.6], [5.58, 6.44, 12.14], [2.79, 8.05, 13.86], [4.05, 5.56, 14.4], [7.1, 5.56, 14.4], [5.58, 8.2, 14.4], [-0.0, 9.66, 14.93], [2.79, 4.83, 16.47], [5.58, 6.44, 16.49], [2.79, 8.05, 16.5], [2.79, 8.05, 18.04], [1.53, 7.32, 18.57], [4.05, 7.32, 18.57], [2.79, 9.5, 18.57], [2.79, 4.83, 19.11], [5.58, 6.44, 20.83], [4.05, 8.78, 21.34], [1.53, 8.78, 21.34], [2.79, 6.59, 21.34], [2.79, 8.05, 21.87], [2.79, 8.04, 23.41], [2.78, 4.83, 23.48], [5.59, 6.44, 23.42], [5.58, 6.44, 24.97], [4.32, 5.72, 25.5], [6.83, 5.72, 25.51], [5.57, 7.89, 25.5], [2.79, 8.05, 25.98], [8.82, 0.49, 50.59], [6.44, 0.95, 49.42], [6.43, 0.95, 46.62], [8.82, 0.49, 45.46], [6.44, 0.95, 42.4], [8.83, 0.49, 41.24], [8.83, 0.49, 38.44], [6.44, 0.95, 37.28], [8.83, 0.49, 34.22], [6.43, 0.94, 33.08], [6.46, 0.88, 30.28], [8.83, 0.46, 29.07], [-0.73, 8.77, 50.59], [-3.12, 9.23, 49.42], [-3.12, 9.23, 46.62], [-0.73, 8.77, 45.46], [-3.12, 9.23, 42.4], [-0.73, 8.77, 41.24], [-0.73, 8.76, 38.44], [-3.12, 9.22, 37.28], [-0.73, 8.76, 34.22], [-3.12, 9.23, 33.09], [-3.12, 9.23, 30.28], [-0.75, 8.75, 29.07], [2.45, 6.01, 50.59], [0.06, 6.47, 49.42], [0.06, 6.47, 46.62], [2.45, 6.01, 45.46], [0.06, 6.47, 42.4], [2.45, 6.01, 41.24], [2.45, 6.0, 38.44], [0.07, 6.46, 37.28], [2.45, 6.0, 34.22], [0.06, 6.46, 33.06], [0.07, 6.46, 30.24], [2.47, 6.02, 29.07], [6.43, 7.39, 50.59], [4.05, 7.85, 49.42], [4.04, 7.85, 46.62], [6.43, 7.39, 45.46], [4.05, 7.85, 42.4], [6.44, 7.39, 41.24], [6.44, 7.38, 38.44], [4.05, 7.84, 37.28], [6.44, 7.38, 34.22], [4.05, 7.84, 33.09], [4.06, 7.84, 30.28], [6.45, 7.39, 29.08], [-1.53, 4.63, 50.59], [7.23, 5.09, 49.42], [7.23, 5.09, 46.62], [-1.53, 4.63, 45.46], [7.23, 5.09, 42.4], [-1.53, 4.63, 41.24], [-1.53, 4.63, 38.44], [7.23, 5.09, 37.28], [-1.53, 4.62, 34.22], [7.24, 5.09, 33.09], [7.28, 5.13, 30.28], [-1.51, 4.6, 29.07], [1.66, 1.87, 50.59], [-0.73, 2.33, 49.42], [-0.73, 2.33, 46.62], [1.66, 1.87, 45.46], [-0.73, 2.33, 42.4], [1.66, 1.87, 41.24], [1.66, 1.87, 38.44], [-0.73, 2.33, 37.28], [1.66, 1.87, 34.22], [-0.74, 2.32, 33.09], [-0.73, 2.3, 30.28], [1.65, 1.86, 29.07], [5.64, 3.25, 50.59], [3.25, 3.71, 49.42], [3.25, 3.71, 46.62], [5.64, 3.25, 45.46], [3.25, 3.71, 42.4], [5.64, 3.25, 41.24], [5.64, 3.25, 38.44], [3.25, 3.71, 37.28], [5.64, 3.25, 34.22], [3.24, 3.71, 33.09], [3.18, 3.71, 30.28], [5.64, 3.24, 29.27]], "relaxed_positions_A": [[2.79, 4.83, 7.01], [4.04, 2.33, 7.45], [1.53, 2.34, 7.45], [2.78, 0.16, 7.44], [2.79, 1.61, 7.98], [2.78, 1.6, 9.52], [0.0, 3.22, 9.48], [2.79, 4.83, 9.54], [-2.79, 4.83, 11.08], [1.53, 4.1, 11.6], [-1.53, 4.1, 11.6], [0.0, 1.45, 11.6], [2.79, 1.61, 12.14], [0.0, 3.22, 13.86], [1.26, 0.73, 14.4], [4.32, 0.73, 14.4], [2.79, 3.37, 14.4], [-2.79, 4.83, 14.93], [0.0, 0.0, 16.47], [2.79, 1.61, 16.49], [0.0, 3.22, 16.5], [0.0, 3.22, 18.04], [-1.26, 2.49, 18.57], [1.26, 2.49, 18.57], [0.0, 4.67, 18.57], [0.0, 0.0, 19.11], [2.79, 1.61, 20.83], [1.26, 3.95, 21.37], [-1.26, 3.95, 21.37], [-0.0, 1.76, 21.37], [-0.0, 3.22, 21.89], [-0.0, 3.22, 23.43], [-5.57, 9.65, 23.49], [2.79, 1.61, 23.47], [2.79, 1.61, 25.01], [1.53, 0.88, 25.55], [4.04, 0.88, 25.56], [2.78, 3.06, 25.56], [0.0, 3.22, 25.96], [0.0, 9.65, 7.01], [1.26, 7.16, 7.45], [-1.25, 7.17, 7.45], [-0.01, 4.99, 7.44], [-0.0, 6.44, 7.98], [-0.0, 6.43, 9.52], [-2.79, 8.05, 9.48], [0.0, 9.65, 9.54], [0.0, 0.0, 11.08], [-1.26, 8.93, 11.6], [-4.32, 8.93, 11.6], [-2.79, 6.28, 11.6], [0.0, 6.44, 12.14], [-2.79, 8.05, 13.86], [-1.53, 5.56, 14.4], [1.53, 5.56, 14.4], [0.0, 8.2, 14.4], [-5.58, 9.66, 14.93], [-2.79, 4.83, 16.47], [0.0, 6.44, 16.49], [-2.79, 8.05, 16.5], [-2.79, 8.05, 18.04], [-4.05, 7.32, 18.57], [-1.53, 7.32, 18.57], [-2.79, 9.5, 18.57], [-2.79, 4.83, 19.11], [0.0, 6.44, 20.83], [-1.52, 8.78, 21.37], [-4.05, 8.78, 21.37], [-2.79, 6.59, 21.37], [-2.79, 8.05, 21.89], [-2.79, 8.05, 23.43], [-2.79, 4.83, 23.49], [0.01, 6.44, 23.46], [0.0, 6.44, 25.01], [-1.26, 5.72, 25.54], [1.25, 5.7, 25.55], [0.01, 7.89, 25.54], [-2.78, 8.04, 25.96], [-2.79, 4.83, 7.01], [9.62, 2.33, 7.45], [7.11, 2.34, 7.45], [8.35, 0.16, 7.44], [8.36, 1.61, 7.98], [8.36, 1.6, 9.52], [5.58, 3.22, 9.48], [8.36, 4.83, 9.54], [2.79, 4.83, 11.08], [7.1, 4.1, 11.6], [4.05, 4.1, 11.6], [5.58, 1.45, 11.6], [8.36, 1.61, 12.14], [5.58, 3.22, 13.86], [6.83, 0.73, 14.4], [9.89, 0.73, 14.4], [8.36, 3.37, 14.4], [2.79, 4.83, 14.93], [5.58, 0.0, 16.47], [8.36, 1.61, 16.49], [5.58, 3.22, 16.5], [5.58, 3.22, 18.04], [4.32, 2.49, 18.57], [6.83, 2.49, 18.57], [5.58, 4.67, 18.57], [5.58, 0.0, 19.11], [8.36, 1.61, 20.83], [6.84, 3.95, 21.35], [4.31, 3.95, 21.35], [5.57, 1.76, 21.35], [5.57, 3.22, 21.87], [5.57, 3.22, 23.41], [5.58, 0.01, 23.49], [8.35, 1.62, 23.47], [8.37, 1.61, 25.01], [7.11, 0.88, 25.56], [9.63, 0.89, 25.54], [8.37, 3.06, 25.56], [5.57, 3.22, 25.91], [-5.57, 9.65, 7.01], [6.83, 7.16, 7.45], [4.32, 7.17, 7.45], [5.57, 4.99, 7.44], [5.57, 6.44, 7.98], [5.57, 6.43, 9.52], [2.79, 8.05, 9.48], [5.58, 9.65, 9.54], [5.58, 0.0, 11.08], [4.32, 8.93, 11.6], [1.26, 8.93, 11.6], [2.79, 6.28, 11.6], [5.58, 6.44, 12.14], [2.79, 8.05, 13.86], [4.05, 5.56, 14.4], [7.1, 5.56, 14.4], [5.58, 8.2, 14.4], [0.0, 9.66, 14.93], [2.79, 4.83, 16.47], [5.58, 6.44, 16.49], [2.79, 8.05, 16.5], [2.79, 8.05, 18.04], [1.53, 7.32, 18.57], [4.05, 7.32, 18.57], [2.79, 9.5, 18.57], [2.79, 4.83, 19.11], [5.58, 6.44, 20.83], [4.05, 8.78, 21.37], [1.52, 8.78, 21.37], [2.79, 6.59, 21.37], [2.79, 8.05, 21.89], [2.79, 8.05, 23.43], [2.79, 4.83, 23.49], [5.58, 6.43, 23.47], [5.57, 6.44, 25.02], [4.32, 5.72, 25.55], [6.83, 5.72, 25.56], [5.57, 7.89, 25.55], [2.79, 8.05, 25.96], [8.83, 0.49, 50.58], [6.44, 0.95, 49.41], [6.44, 0.95, 46.62], [8.83, 0.49, 45.46], [6.44, 0.94, 42.39], [8.83, 0.49, 41.23], [8.83, 0.48, 38.44], [6.44, 0.94, 37.27], [8.83, 0.48, 34.22], [6.44, 0.93, 33.07], [6.46, 0.87, 30.27], [8.83, 0.47, 29.08], [-0.73, 8.77, 50.58], [-3.12, 9.23, 49.41], [-3.12, 9.22, 46.62], [-0.73, 8.76, 45.46], [-3.12, 9.22, 42.39], [-0.73, 8.76, 41.23], [-0.73, 8.76, 38.44], [-3.12, 9.22, 37.27], [-0.73, 8.76, 34.22], [-3.12, 9.22, 33.07], [-3.12, 9.23, 30.27], [-0.75, 8.76, 29.07], [2.45, 6.01, 50.58], [0.07, 6.47, 49.41], [0.07, 6.46, 46.62], [2.45, 6.0, 45.46], [0.07, 6.46, 42.39], [2.46, 6.0, 41.23], [2.46, 6.0, 38.44], [0.07, 6.46, 37.27], [2.46, 6.0, 34.22], [0.07, 6.46, 33.04], [0.07, 6.46, 30.23], [2.46, 6.02, 29.08], [6.44, 7.39, 50.58], [4.05, 7.85, 49.41], [4.05, 7.84, 46.62], [6.44, 7.38, 45.46], [4.05, 7.84, 42.39], [6.44, 7.38, 41.23], [6.44, 7.38, 38.44], [4.05, 7.84, 37.27], [6.44, 7.38, 34.22], [4.05, 7.84, 33.07], [4.05, 7.84, 30.27], [6.45, 7.39, 29.09], [-1.53, 4.63, 50.58], [7.23, 5.09, 49.41], [7.23, 5.08, 46.62], [-1.53, 4.62, 45.46], [7.24, 5.08, 42.39], [-1.53, 4.62, 41.23], [-1.53, 4.62, 38.44], [7.24, 5.08, 37.27], [-1.53, 4.62, 34.22], [7.24, 5.08, 33.07], [7.28, 5.13, 30.28], [-1.52, 4.61, 29.08], [1.66, 1.87, 50.58], [-0.73, 2.33, 49.41], [-0.73, 2.32, 46.62], [1.66, 1.86, 45.46], [-0.73, 2.32, 42.39], [1.66, 1.86, 41.23], [1.66, 1.86, 38.44], [-0.73, 2.32, 37.27], [1.66, 1.86, 34.22], [-0.73, 2.32, 33.07], [-0.73, 2.31, 30.28], [1.65, 1.86, 29.08], [5.64, 3.25, 50.58], [3.25, 3.71, 49.41], [3.25, 3.7, 46.62], [5.64, 3.24, 45.46], [3.25, 3.7, 42.39], [5.64, 3.24, 41.23], [5.64, 3.24, 38.44], [3.25, 3.7, 37.27], [5.64, 3.24, 34.22], [3.24, 3.71, 33.07], [3.18, 3.71, 30.28], [5.64, 3.24, 29.3]], "largest_force_eV_per_A": 0.019}, "run_times": ["structure search with the learned potential PET-MAD and D3 (240 atoms): 833 s on 16 vCPUs (AMD EPYC).", "r²SCAN+rVV10 potentials and edges of a bulk crystal in our DFT code, 2 runs (8 to 13 atoms): 5 to 8 s each on 16 vCPUs (AMD EPYC, Intel Xeon).", "HSE06 band edges of a bulk crystal in our DFT code, 2 runs (8 to 13 atoms): 14 to 21 s each on 16 vCPUs (Intel Xeon).", "r²SCAN+rVV10 relaxation of a slab in our DFT code, 3 runs (84 to 240 atoms): 52 to 1,815 s each on 16 vCPUs (AMD EPYC, Intel Xeon).", "r²SCAN+rVV10 single point of a slab in our DFT code, 3 runs (84 to 240 atoms): 38 to 564 s each on 16 vCPUs (Intel Xeon)."]}